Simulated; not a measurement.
{"series": "Knocking atoms off bare α-quartz SiO₂(0001), closed by siloxane bridges, then modified (added HCl: 10 in the cell, or 7.0 per nm²), along the normal", "what_changes": "the kicked atoms", "about": "These values are gathered from the members' own records, and the series may have further members that aren't given here. A pair of members is compared in the methods that have both. The methods disagree on it if two put it in opposite orders, each by more than any stated margin, and it's otherwise too close to tell if one is within that margin. Signs are counted likewise. A percentage is null where the mean size is within the margin. Agreement between methods doesn't show that they're right.", "quantities": [{"quantity": "the frozen removal energy, in eV", "methods_and_checks": ["In VASP, on few k-points. The energy to take the kicked atoms far away with every atom frozen, theirs and the slab's, as single points on the r²SCAN structure. The slab and the free atoms are each neutral, and each the lowest that a few starting spins led to. The other methods start from r²SCAN's electronic states, and only rVV10 has long-range dispersion. Nothing relaxes, so it's more than a desorption energy. It can't be measured."], "members": [{"member": "H from atom 135, with 1 bond to Cl", "r²SCAN": 4.56, "r²SCAN+rVV10": 4.58, "PBEsol": 4.8, "RPBE": 4.4, "HSE06": 4.6}, {"member": "HCl from atom 133, with 0 bonds to the rest", "note": "Its own record lists doubts.", "r²SCAN": 0.26, "r²SCAN+rVV10": 0.35, "PBEsol": 0.31, "RPBE": 0.06, "HSE06": 0.2}], "agreement": {"margin": 0.1, "all methods": {"on_each_member's_sign": {"agree": 1, "disagree": 0, "too_close_to_tell": 1}, "on_each_pair's_order": {"agree": 1, "disagree": 0}}, "r²SCAN+rVV10 against r²SCAN": {"on_each_member's_sign": {"agree": 2, "disagree": 0}, "on_each_pair's_order": {"agree": 1, "disagree": 0}, "mean_difference": 0.055, "mean_absolute_difference_as_percent_of_the_mean_size": 2.3, "mean_absolute_difference_in_changes_between_members_as_percent_of_their_mean_size": 1.6}, "PBEsol against r²SCAN": {"on_each_member's_sign": {"agree": 2, "disagree": 0}, "on_each_pair's_order": {"agree": 1, "disagree": 0}, "mean_difference": 0.145, "mean_absolute_difference_as_percent_of_the_mean_size": 6.0, "mean_absolute_difference_in_changes_between_members_as_percent_of_their_mean_size": 4.4}, "RPBE against r²SCAN": {"on_each_member's_sign": {"agree": 1, "disagree": 0, "too_close_to_tell": 1}, "on_each_pair's_order": {"agree": 1, "disagree": 0}, "mean_difference": -0.18, "mean_absolute_difference_as_percent_of_the_mean_size": 7.5, "mean_absolute_difference_in_changes_between_members_as_percent_of_their_mean_size": 0.9}, "HSE06 against r²SCAN": {"on_each_member's_sign": {"agree": 2, "disagree": 0}, "on_each_pair's_order": {"agree": 1, "disagree": 0}, "mean_difference": -0.01, "mean_absolute_difference_as_percent_of_the_mean_size": 2.1, "mean_absolute_difference_in_changes_between_members_as_percent_of_their_mean_size": 2.3}}}]}